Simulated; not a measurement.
{"formula": "La2Au3Al4Si2", "space_group": "Cmmm", "property": "plasma frequency and Fermi velocity", "method": {"name": "r²SCAN", "program": "The DFT code and BoltzTraP2 26.3.1", "known_error": "In our tests on 28 metals, its plasma frequencies missed the measured ones by 13% in the median and were mostly too high, most of all in the magnets Fe and FeSn, at 1.7 and 2.6 times the measured."}, "notes": ["BoltzTraP2 interpolated the bands from 1076 irreducible k-points. The sums over the Fermi surface are at 300 K, without spin–orbit coupling. The plasma frequency is Drude's, unscreened. All electrons are taken to have one mean free path λ, which isn't calculated. Correlations that make electrons heavier are left out."], "structure": {"cell": {"a": 4.298, "b": 23.945, "c": 4.337}, "sites": [["La", "4i", 0, 0.1756, 0], ["Au", "2a", 0, 0, 0], ["Au", "4j", 0, 0.3784, 0.5], ["Al", "4i", 0, 0.4389, 0], ["Al", "4j", 0, 0.061, 0.5], ["Si", "4j", 0, 0.2748, 0.5]], "relaxed_in": "r²SCAN", "starting_structure": "a guess, made by putting other elements into another crystal's structure, and relaxing or resizing it with learned potentials"}, "values": {"plasma_frequency_eV": 4.17, "rms_fermi_velocity_1e5_m_per_s": 6.15, "resistivity_times_mean_free_path_1e-16_ohm_m2": 18.8, "lowest_plasma_frequency_eV": 2.84, "highest_plasma_frequency_eV": 4.8, "resistivity_times_mean_free_path_along_best_axis_1e-16_ohm_m2": 15.0, "resistivity_times_mean_free_path_along_worst_axis_1e-16_ohm_m2": 35.6}, "ground_state": {"method": "r²SCAN", "program": "dft", "energy_above_hull_meV_per_atom": 0, "magnetic_order": "none"}, "notes_on_the_results": {"notes": ["The plasma frequency is 4.80 eV along c, 4.59 along a and 2.84 along b, with a root mean square of 4.17. On their own k-mesh, these sums have 0.36 states per eV and atom at the Fermi level.", "The resistivity times λ is 15.0 × 10⁻¹⁶ Ω m² along c, 15.5 along a and 35.6 along b, with a harmonic mean of 18.8."]}, "run_times": {"this_property": ["r²SCAN single point with band energies, 7 runs (11 atoms, 243 k-points): from 12 s (bands at 162 k-points) to 47 s (bands at 1,076 k-points) on 16 vCPUs (AMD EPYC), summing to 2.6 min.", "BoltzTraP2, band interpolation and Boltzmann transport, 4 runs (11 atoms, 5 bands): from 4 s (85 irreducible k-points) to 9 s (1,076 irreducible k-points) on 4 vCPUs (Intel Xeon), summing to 22 s.", "Together these used 43 vCPU-minutes."]}}